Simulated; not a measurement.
{"formula": "Bi2CmO4I", "space_group": "P4/mmm", "property": "magnetic ground state among collinear orders", "method": {"name": "r²SCAN", "program": "dft", "known_error": "On compounds of Ce, Yb and the actinides in our tests, it told rightly whether a magnet has a net moment or is an antiferromagnet in 29 of 41, and gave moments to 30 of 43 that have no magnetic order."}, "notes": ["The moments are spins alone, and a site's is that within a sphere whose radius is about 0.4 of its atom's shortest bond.", "The values with spin–orbit coupling rest on a further run, with no atom moved and the spins started along c. All the others leave it out.", "Nearly all the compounds of Cm from which the hull is built are copies of like elements' compounds, so a missing competing phase is likelier than usual.", "The ground state's two gaps alone don't show whether spin–orbit coupling has inverted the bands.", "With spin–orbit coupling a gap in r²SCAN is usually too narrow, unless the bands are inverted, so it needn't be nearer the real one than the gap without."], "caution": "Some of these results are doubtful; see the notes after them.", "structure": {"cell": {"a": 3.965, "c": 9.748}, "sites": [["Bi", "2g", 0, 0, 0.2582], ["Cm", "1c", 0.5, 0.5, 0], ["O", "4i", 0, 0.5, 0.1487], ["I", "1d", 0.5, 0.5, 0.5]], "relaxed_in": "r²SCAN", "starting_structure": "a guess, made by putting other elements into another crystal's structure, with its cell estimated from like compounds, by learned potentials and a fit to DFT's volumes"}, "values": {"magnetic_order": "antiferromagnetic", "kind_of_order_is_decided_in_this_method": true, "net_moment_μB_per_formula_unit": 0.0, "site_moments_μB": {"Cm": [6.51, -6.51]}, "with_spin_orbit": {"sizes_of_spin_moments_μB": {"Cm": 6.32}}, "without_it_on_the_same_k_points": {"sizes_of_spin_moments_μB": {"Cm": 6.51}}, "list_of_orders": [{"order": "the ground state's order (spins opposed in all of the Cm–Cm pairs at 3.97 Å and all at 9.75 Å)", "energy_meV_per_magnetic_atom": -6.8}, {"order": "spins opposed in all of the Cm–Cm pairs at 3.97 Å and none at 9.75 Å", "energy_meV_per_magnetic_atom": -6.8}, {"order": "spins opposed in half of the Cm–Cm pairs at 3.97 Å and all at 9.75 Å", "energy_meV_per_magnetic_atom": -4.5}, {"order": "spins opposed in half of the Cm–Cm pairs at 3.97 Å and none at 9.75 Å", "energy_meV_per_magnetic_atom": -4.4}, {"order": "parallel spins", "energy_meV_per_magnetic_atom": 0}]}, "ground_state": {"method": "r²SCAN", "program": "dft", "energy_above_hull_meV_per_atom": 0}, "notes_on_the_results": {"notes": ["By their coarse meshes of k-points, the list's energies can be several meV off.", "Spins are opposed in all of the Cm–Cm pairs at 3.96 Å and in none at 5.61 Å. The spins form alternating (111) layers, 2.7 Å apart.", "This is the lowest state found from six collinear starts. The list's distances and energies, per Cm, are from rougher runs with fewer k-points, on the structure relaxed from parallel spins. With the two compared states relaxed and with the full k-points, this state lies 6.8 meV per Cm below parallel spins. The list leaves out further states, from 0.0 up.", "At its size, the gap in r²SCAN is typically 20 to 40% too narrow, by our tests, and can be under half the real one."]}}